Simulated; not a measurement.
{"material": "R-3c Ba₃W₂O₉(01-12) on I4₁/amd TiO₂(101)", "family": "junctions of semiconductors and insulators", "design": {"substrate": "TiO2 I4_1/amd", "film": "Ba3W2O9", "fit": 1}, "method": "One abrupt interface between two stoichiometric slabs in vacuum, at 0 K, with the film strained to the substrate. Indices are on the axes of each space group's standard setting. Each crystal was relaxed beforehand in r²SCAN+rVV10 in VASP. The learned potential PET-MAD ranked its faces and endings, and with D3 chose the arrangement, and but for magnetic metals and some other magnets set the film's thinning and inner displacements and each slab's far face, which DFT holds as they are. r²SCAN+rVV10 in our DFT code (PAW, 480 eV, dipole correction) relaxed up to 6 Å on each side of the interface, and the same atoms of each slab alone, for up to three pairs of endings. The values are those of the pair with the highest work of separation less the cost of its two cuts, which is the potential's less what the bare slabs gain in DFT. Band edges are those of the unstrained bulk crystals in HSE06, plus any spin–orbit shift from r²SCAN in VASP, lined up by the atoms' potentials in each slab's middle, and followed to the interface along any field there.", "check_against_measurements": {"summary": "The valence offsets were compared with published measurements on 103 pairs, whatever face was measured, and the conduction offsets on 40, many of them derived from measured gaps. They were 0.91 and 0.93 eV off (root mean square). Half of the valence offsets were within 0.38 eV, but 19 missed by over 1 eV, and the worst by 3.9 eV. Sorted afterwards, those with a face that is said to be made neutral by a partly filled plane, or with a warning of a field, did no better than predicting no change, and those with a gap of over 6 eV were about 1.2 eV off. The work and the dipole are unchecked. About a fifth of the library was added after this comparison: most of its magnets, ordered alloys and semimetals, every crystal of over 24 atoms, and those with Pr, Nd or a noble gas.", "properties": {"valence offset": {"bar": "missed, with a mean error in a change of 0.92 eV, against a bar of 0.35 and 1.76 for predicting no change", "least_change_taken_as_resolved": "0.95 eV"}, "conduction offset": {"bar": "missed, with a mean error in a change of 0.70 eV, against a bar of 0.35 and 1.42 for predicting no change", "least_change_taken_as_resolved": "0.95 eV"}}}, "known_limit": "Our DFT code often warns that a k-mesh, which is shifted off Γ, lacks the crystal's symmetry. For 107 bulk crystals with that warning, the HSE06 gaps were within 0.1 eV of VASP's. Its effect on the slabs is untested.", "warnings": ["Only those faces of Ba₃W₂O₉ that have small cells were tried, so it may have one of lower energy.", "Nothing tests how far the two crystals would react in time, or whether this interface could be grown. Other faces, endings or oxygen contents can give very different values."], "caution": "Some of these results are doubtful; see the notes after them.", "substrate": {"formula": "TiO2", "space_group": "I4_1/amd", "lattice_lengths_A": [3.785, 3.785, 9.516], "face": "(101)", "cells_in_the_ending": 1, "outer_planes_before_relaxing": "O, TiO at 0.8 Å, TiO at 1.5 Å, O at 2.3 Å", "on_the_relaxed_bare_face": "each element's outermost atom lies at a depth of 0.0 Å for O and 0.8 Å for Ti", "hse06_gap_eV": 3.59, "r2scan_rvv10_gap_without_spin_orbit_coupling_eV": 2.48, "spin_orbit_coupling_included": false, "bare_ionisation_energy_eV": 8.53, "bare_electron_affinity_eV": 4.94}, "film": {"formula": "Ba3W2O9", "space_group": "R-3c", "lattice_lengths_A": [10.1, 10.1, 13.839], "face": "(01-12)", "cells_in_the_ending": 1, "outer_planes_before_relaxing": "O₂, Ba₂O₂ at 0.9 Å, W₂O₂ at 1.6 Å, O₂ at 1.8 Å (the cut goes through a plane of O₄, and leaves it partly filled, with O₂)", "on_the_relaxed_bare_face": "each element's outermost atom lies at a depth of 0.0 Å for O, 1.0 Å for Ba and 1.3 Å for W", "note": "The lattice lengths are the unstrained crystal's, and the bare levels the strained film's.", "hse06_gap_eV": 4.92, "r2scan_rvv10_gap_without_spin_orbit_coupling_eV": 3.89, "spin_orbit_coupling_included": true, "bare_ionisation_energy_eV": 7.04, "bare_electron_affinity_eV": 2.12}, "fit": "1 cell of Ba₃W₂O₉(01-12) on 4 of TiO₂(101), with [01-1-1] along [010], in 77.5 Å² and 256 atoms; the film is strained by +1.8% and +1.4% in the plane and −1.4% along its normal", "values": {"valence_offset_eV": 0.37, "conduction_offset_eV": 1.7, "work_of_separation_J_per_m2": 0.65, "shortest_distance_across_A": 1.97, "interface_dipole_eV": -1.12, "alignment": "staggered (type II), with the lower conduction edge in TiO₂ and the higher valence edge in Ba₃W₂O₉"}, "standard_errors": {}, "definitions": {"valence_offset_eV": "The film's valence edge less the substrate's.", "conduction_offset_eV": "The film's conduction edge less the substrate's.", "work_of_separation_J_per_m2": "The energy to part the interface into two relaxed slabs, with the film still strained.", "shortest_distance_across_A": "The shortest distance between an atom of the substrate and one of the film.", "interface_dipole_eV": "How far joining raises the film's levels against the substrate's, from where a common vacuum level puts them."}, "search": ["the learned potential PET-MAD, with D3's dispersion, relaxed 32 placings, and has a work of separation of 0.70 J/m² for this one", "TiO₂ ends, before relaxing and in one cell of its face, in O, TiO at 0.8 Å, TiO at 1.5 Å, O at 2.3 Å", "Ba₃W₂O₉ ends, before relaxing and in one cell of its face, in O₂, Ba₂O₂ at 0.9 Å, W₂O₂ at 1.6 Å, O₂ at 1.8 Å (the cut goes through a plane of O₄, and leaves it partly filled, with O₂)"], "other_endings": [], "bonding": "shortest distance across 1.97 Å (O–Ti, the film's atom first); contacts within 1.17 times their covalent radii and 0.7 Å of both atoms' shortest: O–Ti 2.6 per nm² at 1.97–2.01 Å, Ba–O 6.4 per nm² at 2.81–2.97 Å", "structure": {"cell_A": [[-7.571, 0.0, 0.0], [0.0, -10.242, 0.0], [0.0, 0.0, 56.0]], "symbols": "O Ti O O Ti O O Ti O O Ti O O Ti O O Ti O O Ti O O Ti O O Ti O O Ti O O Ti O O Ti O O Ti O O Ti O O Ti O O Ti O O Ti O O Ti O O Ti O O Ti O O Ti O O Ti O O Ti O O Ti O O Ti O O Ti O O Ti O O Ti O O Ti O O Ti O O Ti O O Ti O O Ti O O Ti O O Ti O O Ti O O Ti O O Ti O O Ti O O Ti O O Ti O O Ti O O Ti O O Ti O O Ti O O Ti O O Ti O O Ti O O O Ba Ba O O W W O O O O Ba Ba O O O O O O W W O O Ba Ba O O O O Ba Ba O O W W O O O O Ba Ba O O O O O O W W O O Ba Ba O O O O Ba Ba O O W W O O O O Ba Ba O O O O O O W W O O Ba Ba O O O O Ba Ba O O W W O O O O Ba Ba O O O O O O W W O O Ba Ba O O", "substrate_atoms": 144, "positions_from_the_learned_potential_A": [[-5.68, -4.17, 6.8], [-5.68, -2.56, 7.66], [-3.79, -2.06, 7.44], [-5.68, -0.61, 8.21], [-3.79, -0.23, 8.23], [-5.68, -3.5, 9.17], [-3.79, -0.62, 10.27], [-5.67, -3.98, 11.06], [-3.79, -3.58, 11.19], [-5.68, -2.1, 11.74], [-3.79, -1.74, 11.89], [-5.68, -5.01, 12.62], [-3.79, -2.07, 13.79], [-3.79, -0.22, 14.53], [-3.79, -4.98, 14.67], [-5.68, -3.5, 15.26], [-3.79, -3.13, 15.41], [-3.79, -1.29, 16.14], [-3.79, -3.47, 17.31], [-3.79, -1.62, 18.05], [-5.68, -1.26, 18.19], [-5.68, -4.9, 18.78], [-3.79, -4.53, 18.92], [-3.79, -2.69, 19.66], [-3.79, -4.87, 20.83], [-3.79, -3.02, 21.56], [-5.67, -2.66, 21.7], [-3.78, -1.2, 22.31], [-5.68, -0.79, 22.45], [-3.75, -4.13, 23.16], [-5.7, -1.22, 24.37], [-3.76, -4.47, 25.11], [-5.67, -4.07, 25.27], [-3.7, -2.61, 25.73], [-5.62, -2.23, 25.99], [-5.82, -0.43, 26.72], [-1.9, -4.17, 6.8], [-1.9, -2.56, 7.66], [-0.0, -2.06, 7.44], [-1.9, -0.61, 8.21], [-0.01, -0.23, 8.23], [-1.89, -3.5, 9.17], [-0.0, -0.62, 10.27], [-1.89, -3.98, 11.06], [-7.57, -3.58, 11.19], [-1.89, -2.1, 11.74], [-0.0, -1.74, 11.89], [-1.89, -5.01, 12.62], [-0.0, -2.07, 13.79], [-0.0, -0.22, 14.53], [-0.0, -4.98, 14.67], [-1.89, -3.5, 15.26], [-0.0, -3.13, 15.41], [-0.0, -1.29, 16.14], [-0.0, -3.47, 17.31], [-0.0, -1.62, 18.05], [-1.89, -1.26, 18.19], [-1.89, -4.9, 18.78], [-0.0, -4.53, 18.92], [-0.0, -2.69, 19.66], [-0.0, -4.87, 20.83], [-0.0, -3.02, 21.56], [-1.89, -2.65, 21.67], [-7.56, -1.17, 22.25], [-1.89, -0.81, 22.35], [-7.56, -4.12, 23.18], [-1.75, -1.21, 24.25], [-7.55, -4.58, 25.22], [-1.84, -4.13, 25.22], [-7.56, -2.67, 26.18], [-1.83, -2.18, 25.72], [-1.91, -0.6, 26.69], [-3.79, -9.29, 6.8], [-3.79, -7.68, 7.66], [-1.89, -7.18, 7.44], [-3.79, -5.73, 8.21], [-1.9, -5.35, 8.23], [-3.79, -8.62, 9.17], [-1.89, -5.74, 10.27], [-3.78, -9.1, 11.06], [-1.89, -8.7, 11.19], [-3.79, -7.22, 11.74], [-1.89, -6.86, 11.89], [-3.79, -10.13, 12.62], [-1.89, -7.19, 13.79], [-1.89, -5.34, 14.53], [-1.89, -10.1, 14.67], [-3.79, -8.62, 15.26], [-1.89, -8.26, 15.41], [-1.89, -6.41, 16.14], [-1.89, -8.59, 17.31], [-1.89, -6.74, 18.05], [-3.79, -6.38, 18.19], [-3.79, -10.02, 18.78], [-1.89, -9.65, 18.92], [-1.89, -7.81, 19.66], [-1.89, -9.99, 20.83], [-1.89, -8.14, 21.56], [-3.79, -7.77, 21.65], [-1.89, -6.32, 22.29], [-3.78, -5.93, 22.33], [-2.02, -9.25, 23.18], [-3.95, -6.34, 24.19], [-1.92, -9.57, 25.11], [-3.83, -9.31, 25.41], [-1.98, -7.72, 25.72], [-3.86, -7.26, 25.69], [-3.78, -5.68, 26.54], [-0.0, -9.29, 6.8], [-0.0, -7.68, 7.66], [-5.68, -7.18, 7.44], [-0.0, -5.73, 8.21], [-5.69, -5.35, 8.23], [-0.0, -8.62, 9.17], [-5.68, -5.74, 10.27], [-7.57, -9.1, 11.06], [-5.68, -8.7, 11.19], [-0.0, -7.22, 11.74], [-5.68, -6.86, 11.89], [-0.0, -10.13, 12.62], [-5.68, -7.19, 13.79], [-5.68, -5.34, 14.53], [-5.68, -10.1, 14.67], [-0.0, -8.62, 15.26], [-5.68, -8.26, 15.41], [-5.68, -6.41, 16.14], [-5.68, -8.59, 17.31], [-5.68, -6.74, 18.05], [-0.0, -6.38, 18.19], [-0.0, -10.02, 18.78], [-5.68, -9.65, 18.92], [-5.68, -7.81, 19.66], [-5.68, -9.99, 20.83], [-5.68, -8.14, 21.56], [-0.02, -7.82, 21.73], [-5.7, -6.3, 22.2], [-7.56, -5.91, 22.46], [-5.62, -9.24, 23.19], [-7.51, -6.34, 24.33], [-5.76, -9.65, 25.19], [-0.05, -9.23, 25.11], [-5.71, -7.79, 26.02], [-0.05, -7.36, 26.0], [-0.06, -5.67, 26.68], [-7.14, -7.09, 49.19], [-3.36, -4.14, 49.2], [-0.77, -4.75, 48.21], [-4.56, -6.48, 48.21], [-0.79, -9.74, 48.38], [-4.57, -1.49, 48.38], [-0.18, -8.14, 47.86], [-3.96, -3.09, 47.86], [-1.8, -7.28, 47.58], [-5.59, -3.94, 47.58], [-5.89, -8.82, 47.45], [-2.1, -2.41, 47.45], [-6.79, -1.2, 46.68], [-3.01, -10.03, 46.67], [-6.87, -6.64, 46.55], [-3.09, -4.59, 46.55], [-4.09, -2.35, 45.86], [-0.31, -8.88, 45.87], [-0.58, -3.88, 45.74], [-4.37, -7.36, 45.75], [-2.2, -3.07, 45.47], [-5.98, -8.15, 45.47], [-1.7, -1.4, 44.95], [-5.49, -9.83, 44.94], [-1.57, -6.51, 44.86], [-5.35, -4.72, 44.86], [-2.8, -3.82, 43.94], [-6.58, -7.4, 43.95], [-6.57, -2.24, 43.9], [-2.78, -8.99, 43.9], [-0.24, -9.88, 43.04], [-4.03, -1.35, 43.05], [-0.1, -4.71, 42.99], [-3.87, -6.52, 42.99], [-7.19, -3.06, 42.4], [-3.4, -8.17, 42.4], [-1.18, -2.21, 42.11], [-4.97, -9.01, 42.11], [-5.27, -3.8, 42.06], [-1.49, -7.44, 42.06], [-6.27, -6.45, 41.26], [-2.49, -4.78, 41.26], [-6.26, -1.58, 41.26], [-2.49, -9.65, 41.26], [-3.48, -7.43, 40.46], [-7.27, -3.79, 40.46], [-7.57, -9.01, 40.41], [-3.78, -2.22, 40.41], [-1.57, -8.17, 40.12], [-5.35, -3.06, 40.12], [-1.09, -6.52, 39.53], [-4.88, -4.71, 39.53], [-0.94, -1.35, 39.48], [-4.73, -9.88, 39.48], [-2.19, -8.98, 38.62], [-5.97, -2.24, 38.62], [-5.98, -7.36, 38.55], [-2.19, -3.87, 38.55], [-7.23, -4.76, 37.69], [-3.45, -6.47, 37.69], [-7.08, -9.83, 37.64], [-3.28, -1.4, 37.64], [-6.6, -8.18, 37.05], [-2.81, -3.05, 37.05], [-0.6, -7.33, 36.76], [-4.39, -3.89, 36.76], [-4.69, -8.92, 36.71], [-0.9, -2.32, 36.71], [-5.69, -1.33, 35.91], [-1.9, -9.9, 35.91], [-5.68, -6.7, 35.91], [-1.9, -4.53, 35.91], [-2.89, -2.31, 35.1], [-6.68, -8.91, 35.1], [-6.98, -3.89, 35.06], [-3.2, -7.34, 35.06], [-0.98, -3.05, 34.77], [-4.77, -8.18, 34.77], [-0.5, -1.4, 34.18], [-4.29, -9.83, 34.18], [-0.35, -6.47, 34.12], [-4.14, -4.76, 34.12], [-1.61, -3.88, 33.28], [-5.37, -7.36, 33.27], [-5.4, -2.15, 33.17], [-1.62, -9.14, 33.08], [-6.59, -9.85, 32.29], [-2.87, -1.35, 32.3], [-6.45, -4.65, 32.36], [-2.68, -6.6, 32.24], [-6.05, -3.0, 31.71], [-2.14, -8.22, 31.61], [-0.09, -2.23, 31.4], [-3.71, -9.06, 31.23], [-4.07, -3.68, 31.37], [-0.24, -7.51, 31.48], [-5.01, -6.37, 30.67], [-1.29, -4.83, 30.57], [-5.15, -1.55, 30.49], [-1.16, -9.63, 30.33], [-2.11, -7.42, 29.71], [-6.1, -3.81, 29.86], [-6.22, -8.92, 29.67], [-2.73, -2.12, 29.41], [-0.22, -8.0, 29.4], [-4.26, -3.15, 29.39], [-7.16, -6.35, 29.25], [-3.53, -4.73, 29.05], [-7.49, -1.27, 28.8], [-3.76, -9.95, 28.67], [-0.43, -8.41, 27.65], [-5.09, -2.54, 27.85]], "relaxed_positions_A": [[-5.68, -4.17, 6.8], [-5.68, -2.56, 7.66], [-3.79, -2.06, 7.44], [-5.68, -0.61, 8.21], [-3.79, -0.23, 8.23], [-5.68, -3.5, 9.17], [-3.79, -0.62, 10.27], [-5.67, -3.98, 11.06], [-3.79, -3.58, 11.19], [-5.68, -2.1, 11.74], [-3.79, -1.74, 11.89], [-5.68, -5.01, 12.62], [-3.79, -2.07, 13.79], [-3.79, -0.22, 14.53], [-3.79, -4.98, 14.67], [-5.68, -3.5, 15.26], [-3.79, -3.13, 15.41], [-3.79, -1.29, 16.14], [-3.79, -3.47, 17.31], [-3.79, -1.62, 18.05], [-5.68, -1.26, 18.19], [-5.68, -4.9, 18.78], [-3.79, -4.53, 18.92], [-3.79, -2.69, 19.66], [-3.79, -4.87, 20.83], [-3.79, -3.02, 21.56], [-5.67, -2.66, 21.71], [-3.78, -1.2, 22.31], [-5.67, -0.78, 22.46], [-3.75, -4.13, 23.16], [-5.7, -1.22, 24.38], [-3.76, -4.46, 25.12], [-5.67, -4.06, 25.27], [-3.7, -2.61, 25.74], [-5.62, -2.21, 26.0], [-5.82, -0.43, 26.73], [-1.9, -4.17, 6.8], [-1.9, -2.56, 7.66], [-0.0, -2.06, 7.44], [-1.9, -0.61, 8.21], [-0.01, -0.23, 8.23], [-1.89, -3.5, 9.17], [-0.0, -0.62, 10.27], [-1.89, -3.98, 11.06], [-7.57, -3.58, 11.19], [-1.89, -2.1, 11.74], [0.0, -1.74, 11.89], [-1.89, -5.01, 12.62], [0.0, -2.07, 13.79], [0.0, -0.22, 14.53], [0.0, -4.98, 14.67], [-1.89, -3.5, 15.26], [0.0, -3.13, 15.41], [0.0, -1.29, 16.14], [0.0, -3.47, 17.31], [0.0, -1.62, 18.05], [-1.89, -1.26, 18.19], [-1.89, -4.9, 18.78], [0.0, -4.53, 18.92], [0.0, -2.69, 19.66], [0.0, -4.87, 20.83], [0.0, -3.02, 21.56], [-1.89, -2.65, 21.68], [-7.56, -1.17, 22.26], [-1.89, -0.8, 22.36], [-7.56, -4.11, 23.19], [-1.75, -1.21, 24.27], [-7.54, -4.55, 25.22], [-1.84, -4.12, 25.23], [-7.56, -2.67, 26.19], [-1.83, -2.17, 25.74], [-1.9, -0.59, 26.7], [-3.79, -9.29, 6.8], [-3.79, -7.68, 7.66], [-1.89, -7.18, 7.44], [-3.79, -5.73, 8.21], [-1.9, -5.35, 8.23], [-3.79, -8.62, 9.17], [-1.89, -5.74, 10.27], [-3.78, -9.1, 11.06], [-1.89, -8.7, 11.19], [-3.79, -7.22, 11.74], [-1.89, -6.86, 11.89], [-3.79, -10.13, 12.62], [-1.89, -7.19, 13.79], [-1.89, -5.34, 14.53], [-1.89, -10.1, 14.67], [-3.79, -8.62, 15.26], [-1.89, -8.26, 15.41], [-1.89, -6.41, 16.14], [-1.89, -8.59, 17.31], [-1.89, -6.74, 18.05], [-3.79, -6.38, 18.19], [-3.79, -10.02, 18.78], [-1.89, -9.65, 18.92], [-1.89, -7.81, 19.66], [-1.89, -9.99, 20.83], [-1.89, -8.14, 21.56], [-3.79, -7.77, 21.65], [-1.89, -6.32, 22.3], [-3.79, -5.92, 22.34], [-2.02, -9.26, 23.19], [-3.94, -6.34, 24.21], [-1.92, -9.57, 25.12], [-3.82, -9.3, 25.42], [-1.97, -7.72, 25.72], [-3.85, -7.26, 25.71], [-3.76, -5.67, 26.55], [-0.0, -9.29, 6.8], [-0.0, -7.68, 7.66], [-5.68, -7.18, 7.44], [-0.0, -5.73, 8.21], [-5.69, -5.35, 8.23], [-0.0, -8.62, 9.17], [-5.68, -5.74, 10.27], [-7.57, -9.1, 11.06], [-5.68, -8.7, 11.19], [0.0, -7.22, 11.74], [-5.68, -6.86, 11.89], [0.0, -10.13, 12.62], [-5.68, -7.19, 13.79], [-5.68, -5.34, 14.53], [-5.68, -10.1, 14.67], [0.0, -8.62, 15.26], [-5.68, -8.26, 15.41], [-5.68, -6.41, 16.14], [-5.68, -8.59, 17.31], [-5.68, -6.74, 18.05], [0.0, -6.38, 18.19], [0.0, -10.02, 18.78], [-5.68, -9.65, 18.92], [-5.68, -7.81, 19.66], [-5.68, -9.99, 20.83], [-5.68, -8.14, 21.56], [-0.01, -7.82, 21.74], [-5.69, -6.3, 22.22], [-7.57, -5.9, 22.45], [-5.61, -9.24, 23.19], [-7.51, -6.33, 24.34], [-5.75, -9.63, 25.19], [-0.04, -9.23, 25.12], [-5.71, -7.79, 26.02], [-0.04, -7.33, 25.99], [-0.04, -5.65, 26.68], [-7.15, -7.08, 49.2], [-3.37, -4.13, 49.2], [-0.78, -4.74, 48.21], [-4.57, -6.47, 48.21], [-0.8, -9.72, 48.39], [-4.58, -1.48, 48.39], [-0.19, -8.13, 47.87], [-3.97, -3.08, 47.87], [-1.81, -7.27, 47.59], [-5.6, -3.93, 47.59], [-5.9, -8.81, 47.46], [-2.11, -2.4, 47.45], [-6.8, -1.19, 46.68], [-3.02, -10.02, 46.68], [-6.88, -6.63, 46.55], [-3.1, -4.58, 46.55], [-4.1, -2.34, 45.87], [-0.32, -8.86, 45.88], [-0.6, -3.87, 45.75], [-4.38, -7.35, 45.75], [-2.21, -3.06, 45.48], [-5.99, -8.14, 45.48], [-1.71, -1.39, 44.95], [-5.51, -9.82, 44.95], [-1.58, -6.5, 44.87], [-5.36, -4.71, 44.87], [-2.81, -3.81, 43.95], [-6.6, -7.39, 43.95], [-6.58, -2.23, 43.91], [-2.79, -8.98, 43.91], [-0.25, -9.87, 43.05], [-4.04, -1.34, 43.05], [-0.11, -4.7, 43.0], [-3.88, -6.51, 43.0], [-7.2, -3.05, 42.41], [-3.41, -8.16, 42.41], [-1.19, -2.2, 42.12], [-4.98, -9.0, 42.12], [-5.28, -3.79, 42.07], [-1.5, -7.43, 42.07], [-6.28, -6.44, 41.27], [-2.5, -4.77, 41.27], [-6.28, -1.57, 41.27], [-2.5, -9.64, 41.26], [-3.49, -7.42, 40.46], [-7.28, -3.78, 40.46], [-7.58, -9.0, 40.42], [-3.79, -2.21, 40.42], [-1.58, -8.16, 40.13], [-5.37, -3.05, 40.13], [-1.1, -6.51, 39.54], [-4.89, -4.7, 39.54], [-0.95, -1.34, 39.48], [-4.74, -9.87, 39.48], [-2.2, -8.97, 38.63], [-5.98, -2.23, 38.63], [-5.99, -7.35, 38.56], [-2.21, -3.86, 38.55], [-7.24, -4.75, 37.7], [-3.46, -6.46, 37.7], [-7.09, -9.82, 37.64], [-3.3, -1.38, 37.65], [-6.61, -8.17, 37.06], [-2.82, -3.04, 37.06], [-0.61, -7.32, 36.76], [-4.4, -3.88, 36.76], [-4.7, -8.91, 36.72], [-0.91, -2.31, 36.72], [-5.7, -1.32, 35.92], [-1.91, -9.89, 35.92], [-5.69, -6.69, 35.92], [-1.91, -4.51, 35.91], [-2.9, -2.3, 35.11], [-6.69, -8.9, 35.11], [-6.99, -3.88, 35.06], [-3.21, -7.33, 35.06], [-0.99, -3.04, 34.77], [-4.78, -8.17, 34.77], [-0.51, -1.39, 34.18], [-4.3, -9.82, 34.18], [-0.36, -6.46, 34.13], [-4.15, -4.75, 34.13], [-1.62, -3.88, 33.29], [-5.38, -7.35, 33.28], [-5.4, -2.15, 33.18], [-1.63, -9.13, 33.11], [-6.59, -9.84, 32.3], [-2.87, -1.34, 32.32], [-6.47, -4.64, 32.37], [-2.7, -6.6, 32.26], [-6.07, -2.99, 31.72], [-2.14, -8.21, 31.64], [-0.11, -2.21, 31.43], [-3.71, -9.06, 31.25], [-4.08, -3.68, 31.38], [-0.26, -7.49, 31.51], [-5.04, -6.37, 30.69], [-1.32, -4.82, 30.6], [-5.18, -1.53, 30.51], [-1.15, -9.61, 30.36], [-2.12, -7.41, 29.71], [-6.11, -3.8, 29.88], [-6.23, -8.89, 29.69], [-2.75, -2.11, 29.43], [-0.24, -7.99, 29.39], [-4.27, -3.15, 29.41], [-7.19, -6.33, 29.27], [-3.54, -4.71, 29.05], [-7.51, -1.27, 28.81], [-3.79, -9.93, 28.68], [-0.42, -8.39, 27.65], [-5.1, -2.55, 27.87]], "largest_force_eV_per_A": 0.016}, "notes_on_the_results": {"warnings": ["Ba₃W₂O₉'s bare levels, and so the dipole, are those of its partly filled plane, and may be far from a real surface's. So may the line-up, where the crystals hardly bond."]}, "run_times": ["structure search with the learned potential PET-MAD and D3 (256 atoms): 493 s on 16 vCPUs (AMD EPYC).", "r²SCAN+rVV10 potentials and edges of a bulk crystal in our DFT code, 2 runs (6 to 28 atoms): 7 to 11 s each on 16 vCPUs (Intel Xeon).", "HSE06 band edges of a bulk crystal in our DFT code (6 atoms): 8 s on 16 vCPUs (AMD EPYC).", "HSE06 band edges of a bulk crystal in our DFT code (28 atoms): 9 s on 60 vCPUs (AMD EPYC).", "r²SCAN+rVV10 relaxation of a slab in our DFT code, 3 runs (112 to 256 atoms): 86 to 876 s each on 16 vCPUs (Intel Xeon).", "r²SCAN+rVV10 single point of a slab in our DFT code, 3 runs (112 to 256 atoms): 89 to 382 s each on 16 vCPUs (Intel Xeon)."]}